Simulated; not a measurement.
{"formula": "Cs6PdSb2", "space_group": "R-3m", "property": "plasma frequency and Fermi velocity", "method": {"name": "r²SCAN+rVV10", "program": "The DFT code and BoltzTraP2 26.3.1", "known_error": "In our tests on 28 metals, its plasma frequencies missed the measured ones by 13% in the median and were mostly too high, most of all in the magnets Fe and FeSn, at 1.7 and 2.6 times the measured."}, "notes": ["BoltzTraP2 interpolated the bands from 169 irreducible k-points. The sums over the Fermi surface are at 300 K, without spin–orbit coupling. The plasma frequency is Drude's, unscreened. All electrons are taken to have one mean free path λ, which isn't calculated. Correlations that make electrons heavier are left out."], "caution": "Some of these results are doubtful; see the notes after them.", "values": {"plasma_frequency_eV": 0.2, "rms_fermi_velocity_1e5_m_per_s": 1.77, "resistivity_times_mean_free_path_1e-16_ohm_m2": null, "lowest_plasma_frequency_eV": 0.18, "highest_plasma_frequency_eV": 0.22, "resistivity_times_mean_free_path_along_best_axis_1e-16_ohm_m2": null, "resistivity_times_mean_free_path_along_worst_axis_1e-16_ohm_m2": null}, "structure": {"cell": {"a": 6.4, "c": 33.614}, "sites": [["Cs", "6c", 0, 0, 0.1939], ["Cs", "6c", 0, 0, 0.3079], ["Cs", "6c", 0, 0, 0.4216], ["Pd", "3a", 0, 0, 0], ["Sb", "6c", 0, 0, 0.0801]], "relaxed_in": "r²SCAN+rVV10", "starting_structure": "a guess, made by putting other elements into a known structure and scaling its cell"}, "ground_state": {"method": "r²SCAN+rVV10", "program": "dft", "energy_above_hull_meV_per_atom": 55, "magnetic_order": "none"}, "notes_on_the_results": {"notes": ["The plasma frequency is 0.18 eV in the ab plane and 0.22 along c, with a root mean square of 0.20. On their own k-mesh, these sums have 0.021 states per eV and atom at the Fermi level.", "The resistivity times λ is 2900 × 10⁻¹⁶ Ω m² in the ab plane and 2100 along c, with a harmonic mean of 2600. A product of over 999 isn't given as a value, since it is only rough, and the k-mesh's noise can make it far too low.", "A plasma frequency under 0.2 eV may be mostly the k-mesh's noise.", "In this method it has few carriers, whose number rests on a slight overlap of the bands, so these figures are only rough.", "The remaining notes are on the crystal's structure and ground state.", "The ground state's bands, in r²SCAN+rVV10, touch or overlap only slightly, and that functional can close a real gap."]}, "run_times": {"this_property": ["r²SCAN+rVV10 single point with band energies, 5 runs (9 atoms, 108 k-points): from 9 s (bands at 32 k-points) to 36 s (bands at 320 k-points) on 16 vCPUs (Intel Xeon), summing to 99 s.", "BoltzTraP2, band interpolation and Boltzmann transport, 3 runs (9 atoms, 3 bands): from 3 s (32 irreducible k-points) to 3 s (169 irreducible k-points) on 4 vCPUs (AMD EPYC), summing to 9 s.", "Together these used 27 vCPU-minutes."]}}